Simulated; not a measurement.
{"film": "amorphous In–Ga–Zn oxide (In:Ga:Zn = 10:1:1)", "defect": "two H in an oxygen vacancy", "series": "Pairs of H in oxygen vacancies in amorphous In–Ga–Zn oxide (In:Ga:Zn = 10:1:1), from site to site", "method": "Plane-wave PAW DFT in our DFT code, at the one k-point (¼, ¼, ¼) and at the film's own fixed lattice. r²SCAN found the structures, with the middle of a smooth cutoff at 330 eV in the searches and then at 540 eV. HSE06, DD-PBE0 and HISS are single points at those structures, at 510 eV. DD-PBE0 has 1/ε∞ = 0.25 of exact exchange, by the film's calculated ε∞, and HISS is a double range-separated hybrid. An even number of electrons was relaxed without spin, and then tested for a lower magnetic state in r²SCAN, but in the hybrids only at saddles with a narrow gap. \"HSE06, relaxed\" is no single point, but has each structure converged again in HSE06. At each charge DFT relaxed starting structures about the site, and for a full shell that stayed there a learned potential proposed more. The lowest form at the site was taken, which needn't be the lowest in the cell. Where hops were searched, it then settled, step by step, into any lower minimum that it reaches with its electrons kept, either over less than 0.2 eV or, if that minimum is no hop away, by a way no higher than its lowest hop. Values are for the settled form unless they say otherwise. At charge 0 only forms with both H on metals were searched, and others may lie lower. At +2, which was searched less widely, the pair is H₂, or one H on metal with a hydroxyl near it. A hop moves an O or H by over 1.5 Å to another site, or changes what an H is bonded to. It keeps any trapped electrons at every minimum and saddle on its way, and in r²SCAN has a barrier back of at least 0.15 eV. Its barrier is r²SCAN's highest saddle over the start, with no zero-point energy or correction for images. Where it has several, those within 0.1 eV of that one were tested too, and some lower ones, as where its prefactor is large. Its rate adds the waiting time over any of them that lengthens the wait by a quarter or more in some method. An untested one may still be the slowest. A rate is along that one way, and counts no time in any minimum but the start. A hop's end may fall further. A single hop may be undone, so these aren't the activation energies of diffusion. Climbing-image nudged elastic bands (NEBs) ran towards the likeliest neighbouring minima. A saddle was sought at each hump, and any that converged was relaxed down both sides, until saddles, or NEBs with no hump, joined the two ends, or a few rounds had run. The lowest hops found are given, with each sort of end in turn. Rates are from harmonic transition-state theory with quantum modes and no thermal expansion, times Skodje and Truhlar's tunnelling factor for a parabolic barrier. A prefactor is one saddle's rate divided by exp(−barrier/kT), so it includes the zero-point energy, which the barrier leaves out. Every method's rate has r²SCAN's prefactor, in which any other mode within 15 cm⁻¹ of zero counts as 15. The modes are the whole cell's, at the lower cutoff. Structures and charges are r²SCAN's. In, Ga and Zn count as bonded to O within 2.65, 2.35 and 2.5 Å, and to H within 2.45, 2.2 and 2.25. A bond to O is broken or made if it passes that by 0.15 Å on both sides. Coordinates are in Å from the O, the vacant site, the H or the middle of two H.", "film's_making": "The film is modelled by 7 cubic, periodic and stoichiometric cells of 177 atoms, with no surface and no hydrogen of their own. A learned potential cooled each from a melt, at 30 K/ps from 1,900 to 700 K, at no pressure. Most compositions were cooled more slowly, but those like this one then tend to crystallise. 1 more of this film's cells was dropped for beginning to crystallise. r²SCAN relaxed the cells to zero pressure, though a cube keeps a shear stress of about 1 GPa, and aged them: it put a vacancy (neutral, and +2) or a proton at each O, or a hydride beside each metal atom, relaxed, undid that and relaxed again, and kept any form that was over 0.04 eV lower with no O–O or metal–metal bond. A wider search can still find lower ones. A sputtered or ALD film isn't made so, and its structure may differ.", "known_errors": "At 34 sites r²SCAN's search was repeated with twice the effort and another seed. Of their 50 lowest barriers, 37 stayed within 0.05 eV. The rest moved by a median of 24%, and three several-fold, mostly as the defect began in another form. At the full cutoff and with opposite finite differences, 12 hops' r²SCAN prefactors moved by 0.08 of a decade (root mean square; 20%), but the harmonic approximation itself wasn't tested. Converged again in cells eight times as large, in r²SCAN at the lower cutoff, 61 barriers moved by 0.10 eV (root mean square; 12% of their mean), and most where the defect rearranges the film widely. Nine more had saddles whose filled level lay over r²SCAN's conduction edge or within 0.3 eV of it, and at least four of those ionised. Even with their electrons kept at the defect, the nine fell by 25% on average (17% in HSE06 at those structures), and two by over 75%. At the same structures, 31 r²SCAN barriers differed in VASP by 0.05 eV (root mean square; 6%). Against the RPA at the same structures, 36 barriers of defects with H were on average 12% lower in r²SCAN, and 7 to 8% in HSE06 and DD-PBE0, while HISS's scattered by 12%. For 24 of bare vacancies, the root mean square difference was 5% in HSE06 and DD-PBE0, 10% in r²SCAN and 14% in HISS.", "lab_check": "We found no measured barrier or rate that is known to be this defect's, so these values are unchecked. Models of films' anneals and transistors' drift that were built on like calculations have missed their tests against measurements.", "cell": {"atoms": "In60 Ga6 Zn6 O105", "side_Å": 13.36, "film's_density_g/cm³": 6.57}, "site": "cell 4, site 117 (In3), an O that was chosen at random, apart from its cell's others", "charges": [{"charge": "0", "start": {"vacant_O_site_in_the_perfect_film": {"its_metals_(and_how_many_O_each_has)": "In at 2.01 Å (4 O), In at 2.12 Å (6 O), In at 2.14 Å (5 O)", "Bader_charge_e": -1.28, "electron's_potential_energy_over_the_mean_at_O_eV": 0.16}, "hydrogen_is": "two H on metals", "hydrogen": [{"nearest_O_Å": 2.693, "its_metals": "In at 1.84 Å (5 O), In at 2.01 Å (3 O)", "other_H_Å": 2.419, "Bader_charge_e": -0.45}, {"nearest_O_Å": 2.507, "its_metals": "In at 1.85 Å (3 O), In at 1.95 Å (4 O)", "other_H_Å": 2.419, "Bader_charge_e": -0.47}]}, "search": "61 relaxations at neighbouring places, 25 NEBs and 40 saddles", "ionising": "It can give electrons to the conduction band, as it becomes one H on metal and a hydroxyl. In r²SCAN the lowest such way found has its top 1.00 eV over the start. That is only an upper bound, and has no rate, since the band lies well over its true edge at this k-point.", "hops": [{"hop": "H moves among the metals", "saddles_on_the_way": 1, "H_moves_Å": [3.49, 1.35], "film's_change": {"furthest_move": "O by 0.55 Å", "move_over_0.5_Å": "1 O and 1 In"}, "saddle": {"its_unstable_mode_moves_most": "H", "hydrogen": [{"nearest_O_Å": 2.201, "its_metals": "In at 1.76 Å (3 O)", "other_H_Å": 2.696, "Bader_charge_e": -0.37}, {"nearest_O_Å": 2.438, "its_metals": "In at 1.93 Å (3 O), In at 2.10 Å (5 O), In at 2.17 Å (4 O)", "other_H_Å": 2.696, "Bader_charge_e": -0.5}], "atoms_within_3.5_Å_of_the_moving_H_xyz": "H 0.00 0.00 0.00; In -0.60 0.40 -1.61; O 1.00 0.81 1.79; Ga -1.47 -1.91 0.40; O -2.18 -0.93 -0.98; O 0.31 2.35 -1.06; O -1.18 -1.19 2.09; H 0.65 -0.76 -2.50; In -0.19 2.56 0.93; O -0.02 -2.81 -0.20; In 1.67 -2.25 -1.43; In 0.68 -1.20 2.94; In 3.02 0.48 1.12; O 3.20 -1.30 -0.17", "imaginary_wavenumber_cm⁻¹": 244}, "end": {"hydrogen_is": "two H on metals", "hydrogen": [{"nearest_O_Å": 2.49, "its_metals": "In at 1.85 Å (5 O), In at 1.96 Å (3 O)", "other_H_Å": 3.608, "Bader_charge_e": -0.42}, {"nearest_O_Å": 2.705, "its_metals": "In at 1.90 Å (3 O), In at 1.97 Å (5 O)", "other_H_Å": 3.608, "Bader_charge_e": -0.47}]}, "end_over_the_start_eV": {"r²SCAN": -0.19, "HSE06": -0.21, "DD-PBE0": -0.21, "HISS": -0.26, "HSE06, relaxed": -0.22}, "barrier_eV": {"r²SCAN": 0.79, "HSE06": 0.77, "DD-PBE0": 0.77, "HISS": 0.81, "HSE06, relaxed": 0.76}, "barrier's_range_across_methods": {"eV": 0.05, "percent_of_their_mean": 6}, "zero-point_change_eV": -0.04, "rates": {"100 °C": {"prefactor_THz": 14.0, "log10_of_the_rate_per_second": {"r²SCAN": 2.5, "HSE06": 2.8, "DD-PBE0": 2.8, "HISS": 2.2, "HSE06, relaxed": 2.9}, "range_in_decades": 0.7, "H's_rate_over_D's": 1.5}, "250 °C": {"prefactor_THz": 12.0, "log10_of_the_rate_per_second": {"r²SCAN": 5.5, "HSE06": 5.7, "DD-PBE0": 5.7, "HISS": 5.3, "HSE06, relaxed": 5.8}, "range_in_decades": 0.5, "H's_rate_over_D's": 1.4}, "400 °C": {"prefactor_THz": 11.0, "log10_of_the_rate_per_second": {"r²SCAN": 7.1, "HSE06": 7.3, "DD-PBE0": 7.3, "HISS": 7.0, "HSE06, relaxed": 7.3}, "range_in_decades": 0.4, "H's_rate_over_D's": 1.3}}}, {"hop": "from two H on metals to H₂", "saddles_on_the_way": 2, "H_moves_Å": [1.92, 3.13], "film's_change": {"furthest_move": "In by 0.65 Å", "move_over_0.5_Å": "1 In", "bonds_broken": "1 In–O"}, "saddle": {"its_unstable_mode_moves_most": "H", "hydrogen": [{"nearest_O_Å": 2.5, "its_metals": "In at 1.87 Å (5 O)", "other_H_Å": 1.226, "Bader_charge_e": -0.3}, {"nearest_O_Å": 2.601, "its_metals": "In at 1.87 Å (3 O), In at 2.16 Å (5 O)", "other_H_Å": 1.226, "Bader_charge_e": -0.22}], "atoms_within_3.5_Å_of_the_moving_H_xyz": "H 0.00 0.00 0.00; H 0.85 0.16 0.87; In -1.64 0.70 -0.56; In 0.59 -2.07 -0.11; O 1.44 1.68 -1.37; O -0.92 2.54 0.27; O 1.38 -1.41 -2.00; O -1.17 -2.38 1.08; In 0.70 0.44 -2.85; In 1.68 0.92 2.36; Ga 0.82 3.00 -0.21; O -3.06 0.02 0.77; O 2.39 -1.78 1.23; O -0.40 1.16 3.07; Ga -2.61 -1.48 1.73", "imaginary_wavenumber_cm⁻¹": 915}, "end": {"hydrogen_is": "H₂", "hydrogen": [{"nearest_O_Å": 1.93, "its_metals": "In at 2.41 Å (6 O)", "other_H_Å": 0.754, "Bader_charge_e": -0.07}, {"nearest_O_Å": 1.896, "other_H_Å": 0.754, "Bader_charge_e": 0.02}], "trapped_electrons": {"of_the_highest_filled_level": "In with 3 O has 20% (and gains 0.68 e), In with 4 O has 13% (and gains 0.47 e)", "closest_of_those_metals": "In–In at 2.88 Å, against 3.71 in the perfect film"}}, "end_over_the_start_eV": {"r²SCAN": -0.02, "HSE06": -0.1, "DD-PBE0": -0.09, "HISS": -0.08, "HSE06, relaxed": -0.11}, "barrier_eV": {"r²SCAN": 0.93, "HSE06": 1.01, "DD-PBE0": 1.03, "HISS": 1.14, "HSE06, relaxed": 1.01}, "barrier's_range_across_methods": {"eV": 0.21, "percent_of_their_mean": 20}, "zero-point_change_eV": -0.09, "rates": {"100 °C": {"prefactor_THz": 210.0, "log10_of_the_rate_per_second": {"r²SCAN": 1.7, "HSE06": 0.7, "DD-PBE0": 0.5, "HISS": -1.1, "HSE06, relaxed": 0.7}, "range_in_decades": 2.8, "H's_rate_over_D's": 3.1}, "250 °C": {"prefactor_THz": 94.0, "log10_of_the_rate_per_second": {"r²SCAN": 5.0, "HSE06": 4.3, "DD-PBE0": 4.1, "HISS": 3.0, "HSE06, relaxed": 4.2}, "range_in_decades": 2.0, "H's_rate_over_D's": 2.1}, "400 °C": {"prefactor_THz": 66.0, "log10_of_the_rate_per_second": {"r²SCAN": 6.8, "HSE06": 6.3, "DD-PBE0": 6.1, "HISS": 5.3, "HSE06, relaxed": 6.3}, "range_in_decades": 1.5, "H's_rate_over_D's": 1.8}}}, {"hop": "from two H on metals to one H on metal and a hydroxyl", "saddles_on_the_way": 1, "H_moves_Å": [0.26, 2.08], "film's_change": {"furthest_move": "O by 0.35 Å"}, "saddle": {"its_unstable_mode_moves_most": "H", "hydrogen": [{"nearest_O_Å": 2.623, "its_metals": "In at 1.80 Å (5 O), In at 2.26 Å (3 O)", "other_H_Å": 3.04, "Bader_charge_e": -0.43}, {"nearest_O_Å": 1.538, "its_metals": "In at 1.95 Å (3 O), In at 2.40 Å (5 O)", "other_H_Å": 3.04, "Bader_charge_e": -0.05}], "atoms_within_3.5_Å_of_the_moving_H_xyz": "H 0.00 0.00 0.00; O -1.06 -0.79 -0.78; In 0.14 1.63 1.06; In -0.99 0.95 -1.97; O -1.09 2.39 -0.50; O 1.35 -2.34 -0.01; In 2.25 -0.86 1.70; O 1.01 1.20 -2.53; O -1.26 1.05 2.50; H 1.90 0.82 2.22; In 2.47 1.39 -1.14; In -0.59 -2.94 -0.85; Zn -2.92 -1.12 -0.09; O 0.43 -1.52 2.76; O 3.19 -0.42 -0.28", "imaginary_wavenumber_cm⁻¹": 1142}, "end": {"hydrogen_is": "one H on metal and a hydroxyl", "hydrogen": [{"nearest_O_Å": 2.664, "its_metals": "In at 1.78 Å (4 O), In at 2.29 Å (3 O)", "other_H_Å": 3.695, "Bader_charge_e": -0.43}, {"nearest_O_Å": 0.972, "next_O_Å": 2.52, "between_those_O_Å": 2.97, "nearest_O's_metals": "Zn at 2.07 Å (4 O), In at 2.22 Å (5 O), In at 2.36 Å (6 O)", "other_H_Å": 3.695, "Bader_charge_e": 0.56}], "trapped_electrons": {"of_the_highest_filled_level": "In with 3 O has 18% (and gains 0.65 e), In with 4 O has 13% (and gains 0.37 e)", "closest_of_those_metals": "In–In at 2.91 Å, against 3.52 in the perfect film"}}, "end_over_the_start_eV": {"r²SCAN": -0.37, "HSE06": -0.37, "DD-PBE0": -0.35, "HISS": -0.12}, "barrier_eV": {"r²SCAN": 1.01, "HSE06": 1.12, "DD-PBE0": 1.13, "HISS": 1.42, "HSE06, relaxed": 1.08}, "barrier's_range_across_methods": {"eV": 0.41, "percent_of_their_mean": 35}, "zero-point_change_eV": -0.12, "rates": {"100 °C": {"prefactor_THz": 1700.0, "log10_of_the_rate_per_second": {"HSE06": 0.1, "DD-PBE0": -0.1, "HISS": -4.0, "HSE06, relaxed": 0.7}, "range_in_decades": 4.7, "H's_rate_over_D's": 3.6}, "250 °C": {"prefactor_THz": 540.0, "log10_of_the_rate_per_second": {"HSE06": 4.0, "DD-PBE0": 3.8, "HISS": 1.0, "HSE06, relaxed": 4.4}, "range_in_decades": 3.3, "H's_rate_over_D's": 2.2}, "400 °C": {"prefactor_THz": 340.0, "log10_of_the_rate_per_second": {"HSE06": 6.2, "DD-PBE0": 6.1, "HISS": 3.9, "HSE06, relaxed": 6.5}, "range_in_decades": 2.6, "H's_rate_over_D's": 1.8}}, "notes": ["At the saddle, in r²SCAN, the highest filled level lies over the conduction edge or within 0.3 eV of it, so in a larger cell the band may take its electrons.", "At the end, in r²SCAN and HSE06, the highest filled level lies over the conduction edge or within 0.3 eV of it, so in a larger cell the band may take its electrons.", "At the end, relaxing in HSE06 led to another structure, with a move of 0.9 Å, so that has no value."]}], "notes": ["It also shifts to and from a neighbouring place, over less than 0.2 eV and with too low a barrier back to count as a hop."]}], "note_on_the_runs": "A run of rough relaxations has up to four, with the time of all and the steps of the longest.", "run_times": ["rough r²SCAN relaxations of a search, in our DFT code, 16 runs (178 atoms): 279 to 915 s each on 8 vCPUs (AMD EPYC).", "rough r²SCAN bands, with their saddles and descents, in our DFT code, 25 runs (178 atoms): 327 to 3,037 s each on 8 vCPUs (AMD EPYC).", "r²SCAN saddle search and single point, in our DFT code, 4 runs (178 atoms): 289 to 305 s each on 8 vCPUs (AMD EPYC).", "single points in HSE06, DD-PBE0, HISS, with the search for lower states, in our DFT code, 6 runs (178 atoms): 39 to 105 s each on one H200.", "HSE06 saddle search and single point, in our DFT code, 3 runs (178 atoms): 31 to 39 s each on one H200.", "r²SCAN relaxation and single point, in our DFT code, 3 runs (178 atoms): 226 to 267 s each on 8 vCPUs (AMD EPYC, Intel Xeon).", "HSE06 relaxation and single point, in our DFT code, 3 runs (178 atoms): 22 to 27 s each on one H200.", "the whole cell's rough r²SCAN force constants, by finite differences, in our DFT code, 4 runs (178 atoms): 198 to 258 s each on one H200."]}